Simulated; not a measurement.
{"series": "Wet etching by F⁻, with 3 further water molecules: M(OH)₂(H₂O)–OSi(OH)₃", "what_changes": "the element M", "about": "These values are gathered from the members' own records, and the series may have further members that aren't given here. A pair of members is compared in the methods that have both. The methods disagree on it if two put it in opposite orders, each by more than any stated margin, and it's otherwise too close to tell if one is within that margin. Signs are counted likewise. A percentage is null where the mean size is within the margin. Agreement between methods doesn't show that they're right.", "quantities": [{"quantity": "the free-energy barrier at 25 °C, in kJ/mol, as the largest rise from the separate reactants, their complex or an intermediate", "methods_and_checks": ["Each cluster is a free molecule, whose name gives the bond that breaks after a dash, or as atoms 1 and 2 of its SMILES, and one step's rate isn't a film's etch rate. The functionals' values are def2-TZVPD single points by PySCF 2.15.1, in SMD water unless another continuum is named, on B3LYP-D4's structures, which a learned potential proposed, and with B3LYP-D4's vibrations. Any CCSD(T) is Psi4 1.11's DLPNO, with MP2's correction to the basis limit and ωB97M-V's solvation. The separate reactants are the cluster alone, and the etchant with its waters, each at 1 mol/L but for water, which is pure. Every method's barrier is along the path whose top is the lowest found by ωB97M-V, though it may start from a minimum beside that path, and every method's highest free energy is on that same path, which needn't be the lowest by the other methods. These calculations missed their check against measurements. ωB97M-V's barriers are 13 kJ/mol (17%) off on average for molecules in water, and order 49 of 53 clearly different pairs rightly, but its differences are about as far off as the measured ones are large. Against films' etch rates it's 27 kJ/mol (30%) off for Si, Ge and their compounds, and 44 (54%) too low for metals' oxides. It orders only 24 of 35 clear pairs of films rightly, and wrongly makes nitride faster than silica in dilute HF, and Ge slower than Si in H₂O₂.", "A metal starts with at most four neighbours here, fewer than it has in many solids, and so may react far more easily than its film. Its levels include its uptake of water, which is taken to be fast, so they aren't like for like with a nonmetal's. It can take up only the case's own few waters, which it shares with any second metal, so it may still have too few."], "members": [{"member": "Al(OH)₂(H₂O)–OSi(OH)₃", "note": "Binding first.", "ωB97M-V": 67.6, "PBE0-D3(BJ)": 65.2, "r²SCAN-D4": 53.6, "LC-ωPBE-D3(BJ)": 63.9, "CCSD(T)": 77.3, "ωB97M-V in C-PCM": 67.6}, {"member": "Ga(OH)₂(H₂O)–OSi(OH)₃", "note": "Binding first.", "ωB97M-V": 54.1, "PBE0-D3(BJ)": 51.1, "r²SCAN-D4": 38.3, "LC-ωPBE-D3(BJ)": 52.1, "ωB97M-V in C-PCM": 53.7}, {"member": "In(OH)₂(H₂O)–OSi(OH)₃", "note": "Binding first.", "ωB97M-V": 29.5, "PBE0-D3(BJ)": 28.5, "r²SCAN-D4": 23.0, "LC-ωPBE-D3(BJ)": 27.1, "ωB97M-V in C-PCM": 25.1}, {"member": "Sc(OH)₂(H₂O)–OSi(OH)₃", "note": "Binding first.", "ωB97M-V": 46.6, "PBE0-D3(BJ)": 37.9, "r²SCAN-D4": 37.9, "LC-ωPBE-D3(BJ)": 42.5, "ωB97M-V in C-PCM": 45.6}, {"member": "Y(OH)₂(H₂O)–OSi(OH)₃", "note": "Binding first. Its record lists a doubt.", "ωB97M-V": 33.6, "PBE0-D3(BJ)": 33.5, "r²SCAN-D4": 28.1, "LC-ωPBE-D3(BJ)": 33.9, "ωB97M-V in C-PCM": 38.1}], "agreement": {"margin": 4.0, "all methods": {"on_each_member's_sign": {"agree": 5, "disagree": 0}, "on_each_pair's_order": {"agree": 9, "disagree": 0, "too_close_to_tell": 1}}, "PBE0-D3(BJ) against ωB97M-V": {"on_each_member's_sign": {"agree": 5, "disagree": 0}, "on_each_pair's_order": {"agree": 10, "disagree": 0}, "mean_difference": -3.04, "mean_absolute_difference_as_percent_of_the_mean_size": 6.6, "mean_absolute_difference_in_changes_between_members_as_percent_of_their_mean_size": 19.9}, "r²SCAN-D4 against ωB97M-V": {"on_each_member's_sign": {"agree": 5, "disagree": 0}, "on_each_pair's_order": {"agree": 9, "disagree": 0, "too_close_to_tell": 1}, "mean_difference": -10.1, "mean_absolute_difference_as_percent_of_the_mean_size": 21.8, "mean_absolute_difference_in_changes_between_members_as_percent_of_their_mean_size": 29.1}, "LC-ωPBE-D3(BJ) against ωB97M-V": {"on_each_member's_sign": {"agree": 5, "disagree": 0}, "on_each_pair's_order": {"agree": 10, "disagree": 0}, "mean_difference": -2.38, "mean_absolute_difference_as_percent_of_the_mean_size": 5.4, "mean_absolute_difference_in_changes_between_members_as_percent_of_their_mean_size": 10.9}, "ωB97M-V in C-PCM against ωB97M-V": {"on_each_member's_sign": {"agree": 5, "disagree": 0}, "on_each_pair's_order": {"agree": 10, "disagree": 0}, "mean_difference": -0.26, "mean_absolute_difference_as_percent_of_the_mean_size": 4.5, "mean_absolute_difference_in_changes_between_members_as_percent_of_their_mean_size": 19.4}}}, {"quantity": "the path's highest free energy above the separate reactants at 25 °C, in kJ/mol", "methods_and_checks": ["Each cluster is a free molecule, whose name gives the bond that breaks after a dash, or as atoms 1 and 2 of its SMILES, and one step's rate isn't a film's etch rate. The functionals' values are def2-TZVPD single points by PySCF 2.15.1, in SMD water unless another continuum is named, on B3LYP-D4's structures, which a learned potential proposed, and with B3LYP-D4's vibrations. Any CCSD(T) is Psi4 1.11's DLPNO, with MP2's correction to the basis limit and ωB97M-V's solvation. The separate reactants are the cluster alone, and the etchant with its waters, each at 1 mol/L but for water, which is pure. Every method's barrier is along the path whose top is the lowest found by ωB97M-V, though it may start from a minimum beside that path, and every method's highest free energy is on that same path, which needn't be the lowest by the other methods. These calculations missed their check against measurements. ωB97M-V's barriers are 13 kJ/mol (17%) off on average for molecules in water, and order 49 of 53 clearly different pairs rightly, but its differences are about as far off as the measured ones are large. Against films' etch rates it's 27 kJ/mol (30%) off for Si, Ge and their compounds, and 44 (54%) too low for metals' oxides. It orders only 24 of 35 clear pairs of films rightly, and wrongly makes nitride faster than silica in dilute HF, and Ge slower than Si in H₂O₂.", "A metal starts with at most four neighbours here, fewer than it has in many solids, and so may react far more easily than its film. Its levels include its uptake of water, which is taken to be fast, so they aren't like for like with a nonmetal's. It can take up only the case's own few waters, which it shares with any second metal, so it may still have too few."], "members": [{"member": "Al(OH)₂(H₂O)–OSi(OH)₃", "ωB97M-V": 17.3, "PBE0-D3(BJ)": 13.5, "r²SCAN-D4": 4.4, "LC-ωPBE-D3(BJ)": 22.8, "CCSD(T)": 26.3, "ωB97M-V in C-PCM": 8.7}, {"member": "Ga(OH)₂(H₂O)–OSi(OH)₃", "ωB97M-V": 23.5, "PBE0-D3(BJ)": 16.1, "r²SCAN-D4": -1.4, "LC-ωPBE-D3(BJ)": 27.9, "ωB97M-V in C-PCM": 3.7}, {"member": "In(OH)₂(H₂O)–OSi(OH)₃", "ωB97M-V": -2.8, "PBE0-D3(BJ)": -0.6, "r²SCAN-D4": -22.3, "LC-ωPBE-D3(BJ)": 5.3, "ωB97M-V in C-PCM": -24.3}, {"member": "Sc(OH)₂(H₂O)–OSi(OH)₃", "ωB97M-V": -14.0, "PBE0-D3(BJ)": -10.5, "r²SCAN-D4": -24.9, "LC-ωPBE-D3(BJ)": -5.4, "ωB97M-V in C-PCM": -30.9}, {"member": "Y(OH)₂(H₂O)–OSi(OH)₃", "ωB97M-V": -18.6, "PBE0-D3(BJ)": -4.5, "r²SCAN-D4": -22.8, "LC-ωPBE-D3(BJ)": -5.0, "ωB97M-V in C-PCM": -64.1}], "agreement": {"margin": 4.0, "all methods": {"on_each_member's_sign": {"agree": 3, "disagree": 1, "too_close_to_tell": 1}, "on_each_pair's_order": {"agree": 6, "disagree": 2, "too_close_to_tell": 2}}, "PBE0-D3(BJ) against ωB97M-V": {"on_each_member's_sign": {"agree": 4, "disagree": 0, "too_close_to_tell": 1}, "on_each_pair's_order": {"agree": 7, "disagree": 1, "too_close_to_tell": 2}, "mean_difference": 1.72, "mean_absolute_difference_as_percent_of_the_mean_size": 40.7, "mean_absolute_difference_in_changes_between_members_as_percent_of_their_mean_size": 43.5}, "r²SCAN-D4 against ωB97M-V": {"on_each_member's_sign": {"agree": 3, "disagree": 0, "too_close_to_tell": 2}, "on_each_pair's_order": {"agree": 6, "disagree": 1, "too_close_to_tell": 3}, "mean_difference": -14.5, "mean_absolute_difference_as_percent_of_the_mean_size": 95.0, "mean_absolute_difference_in_changes_between_members_as_percent_of_their_mean_size": 43.3}, "LC-ωPBE-D3(BJ) against ωB97M-V": {"on_each_member's_sign": {"agree": 4, "disagree": 0, "too_close_to_tell": 1}, "on_each_pair's_order": {"agree": 9, "disagree": 0, "too_close_to_tell": 1}, "mean_difference": 8.04, "mean_absolute_difference_as_percent_of_the_mean_size": 52.8, "mean_absolute_difference_in_changes_between_members_as_percent_of_their_mean_size": 18.6}, "ωB97M-V in C-PCM against ωB97M-V": {"on_each_member's_sign": {"agree": 3, "disagree": 0, "too_close_to_tell": 2}, "on_each_pair's_order": {"agree": 9, "disagree": 1}, "mean_difference": -22.5, "mean_absolute_difference_as_percent_of_the_mean_size": 147.4, "mean_absolute_difference_in_changes_between_members_as_percent_of_their_mean_size": 67.9}}}]}